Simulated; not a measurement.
{"material": "Pm-3m PdCu₃(100) on Fm-3m CaO(100)", "family": "metals on semiconductors and insulators", "design": {"substrate": "CaO", "film": "PdCu3", "fit": 1}, "method": "One abrupt interface between two stoichiometric slabs in vacuum, at 0 K, with the film strained to the substrate. Indices are on the axes of each space group's standard setting. Each crystal was relaxed beforehand in r²SCAN+rVV10 in VASP. The learned potential PET-MAD ranked its faces and endings, and with D3 chose the arrangement, and but for magnetic metals and some other magnets set the film's thinning and inner displacements and each slab's far face, which DFT holds as they are. r²SCAN+rVV10 in our DFT code (PAW, 480 eV, dipole correction) relaxed up to 6 Å on each side of the interface, and the same atoms of each slab alone, for up to three pairs of endings. The values are those of the pair with the highest work of separation less the cost of its two cuts, which is the potential's less what the bare slabs gain in DFT. Band edges are those of the unstrained bulk crystals in HSE06, plus any spin–orbit shift from r²SCAN in VASP, lined up by the atoms' potentials in each slab's middle, and followed to the interface along any field there.", "check_against_measurements": {"summary": "The barriers were compared with published measurements on 249 pairs, whatever face was measured and with a pair's two barriers related by its measured gap, and were 0.45 eV off for electrons and 0.53 for holes (root mean square), with the largest misses on wide gaps. Their differences between two substrates under one metal beat predicting none, though for electrons only narrowly without the gaps of over 5 eV, but those between two metals on one substrate didn't: they were 0.44 eV off against 0.38, though 70% of those measured at 0.2 eV or more had the right sign. The works were compared with those of 62 pairs, mostly from liquid drops on ceramics or glass and then raised by 28% (the median by which the solid metals' calculated surface energies exceed their liquids' measured surface tensions), and were 0.76 J/m² too high on average, most of all on nitrides, SiC and diamond, and their differences were worse than predicting none (1.04 against 0.54 J/m²). The dipole is unchecked. Where two metals' barriers were calculated to differ by 0.65 eV or more, the measured difference was typically a third of that, so a ranking of metals is the calculation's, and may not hold in real contacts. The 25 electron barriers that were calculated at 0.6 eV or less, with 1.5 eV or more for holes, were 0.5 eV too low on average. About a fifth of the library was added after this comparison: most of its magnets, ordered alloys and semimetals, every crystal of over 24 atoms, and those with Pr, Nd or a noble gas. Eleven electron barriers with those metals, seven of them Cr's, were then 0.77 eV off, or 0.43 without Cr on BN, which was 2.2 eV too low. Three more were stopped unfinished.", "properties": {"electron barrier": {"bar": "missed, with an error in a change of substrate of 0.63 eV, against a bar of 0.40 and 1.31 for predicting no change", "least_change_taken_as_resolved": "0.65 eV"}, "hole barrier": {"bar": "missed, with an error in a change of substrate of 0.80 eV, against a bar of 0.40 and 1.71 for predicting no change", "least_change_taken_as_resolved": "0.8 eV"}}, "failed": {"a barrier's change between two metals on one substrate": "an error of 0.44 eV, against a bar of 0.40 and 0.38 for predicting no change", "work of separation": "an error in a change of 1.04 J/m², against a bar of 0.45 and 0.54 for predicting no change"}}, "known_limit": "Against measurements of liquid metals on crystals with a gap, this method's works of separation did worse than predicting no change. They are those of ideal, clean faces, and can be many times the measured ones, above all on diamond, SiC and nitrides. Our DFT code often warns that a k-mesh, which is shifted off Γ, lacks the crystal's symmetry. For 107 bulk crystals with that warning, the HSE06 gaps were within 0.1 eV of VASP's. Its effect on the slabs is untested.", "warnings": ["Nothing tests whether the two crystals would react, or whether this interface could be grown. Other faces, endings or oxygen contents can give very different values."], "substrate": {"formula": "CaO", "space_group": "Fm-3m", "lattice_lengths_A": [4.793, 4.793, 4.793], "face": "(100)", "cells_in_the_ending": 1, "outer_planes_before_relaxing": "CaO, CaO at 2.4 Å", "hse06_gap_eV": 5.31, "r2scan_rvv10_gap_without_spin_orbit_coupling_eV": 4.16, "spin_orbit_coupling_included": false, "bare_ionisation_energy_eV": 5.2, "bare_electron_affinity_eV": -0.12}, "film": {"formula": "PdCu3", "space_group": "Pm-3m", "lattice_lengths_A": [3.665, 3.665, 3.665], "face": "(100)", "cells_in_the_ending": 1, "outer_planes_before_relaxing": "PdCu, Cu₂ at 1.8 Å", "note": "The lattice lengths are the unstrained crystal's, and the bare levels the strained film's.", "bare_work_function_eV": 4.92}, "fit": "4 cells of PdCu₃(100) on 5 of CaO(100), with [001] along [01-3], in 57.4 Å² and 144 atoms; the film is strained by +3.4% and +3.4% in the plane and −4.8% along its normal", "values": {"electron_barrier_eV": 2.84, "hole_barrier_eV": 2.48, "work_of_separation_J_per_m2": 1.02, "shortest_distance_across_A": 2.04, "interface_dipole_eV": 2.2}, "standard_errors": {"work_of_separation_J_per_m2": 0.01, "electron_barrier_eV": 0.36, "hole_barrier_eV": 0.36, "interface_dipole_eV": 0.18, "shortest_distance_across_A": 0.03}, "definitions": {"electron_barrier_eV": "The substrate's conduction edge less the Fermi level.", "hole_barrier_eV": "The Fermi level less the substrate's valence edge.", "work_of_separation_J_per_m2": "The energy to part the interface into two relaxed slabs, with the film still strained.", "shortest_distance_across_A": "The shortest distance between an atom of the substrate and one of the film.", "interface_dipole_eV": "How far joining raises the film's levels against the substrate's, from where a common vacuum level puts them.", "standard_errors": "Rough allowances for tied endings, a field in a slab, charge in r²SCAN's bands or a semimetal's gap on the k-mesh. They aren't statistical, and leave out the method's own error."}, "search": ["the learned potential PET-MAD, with D3's dispersion, relaxed 32 placings of 2 pairs of endings, and has a work of separation of 1.16 J/m² for this one", "CaO ends, before relaxing and in one cell of its face, in CaO, CaO at 2.4 Å", "PdCu₃ ends, before relaxing and in one cell of its face, in PdCu, Cu₂ at 1.8 Å"], "other_endings": ["in the same DFT with PdCu₃ ending in Cu₂, PdCu at 1.8 Å, which ranks 0.03 J/m² behind: electron barrier 2.11 eV, hole barrier 3.20 eV, dipole +2.57 eV and work of separation 0.99 J/m² (its joined cell's furthest atom, of Cu, moved 0.65 Å)", "another pair of endings ties with the first, in this ranking or in the potential's alone, so its values could have come first"], "bonding": "shortest distance across 2.04 Å (Cu–O, the film's atom first); contacts within 1.17 times their covalent radii and 0.7 Å of both atoms' shortest: Cu–O 1.7 per nm² at 2.04 Å, Pd–Ca 7.0 per nm² at 2.85–2.87 Å, Cu–Ca 8.7 per nm² at 2.89–3.22 Å", "structure": {"cell_A": [[3.389, 6.778, 0.0], [-6.778, 3.389, 0.0], [0.0, 0.0, 44.8]], "symbols": "Ca O Ca O Ca O Ca O Ca O Ca O Ca O Ca O Ca O Ca O Ca O Ca O Ca O Ca O Ca O Ca O Ca O Ca O Ca O Ca O Ca O Ca O Ca O Ca O Ca O Ca O Ca O Ca O Ca O Ca O Ca O Ca O Ca O Ca O Ca O Ca O Ca O Ca O Ca O Ca O Cu Cu Pd Cu Cu Cu Pd Cu Cu Cu Pd Cu Cu Cu Pd Cu Cu Cu Pd Cu Cu Cu Pd Cu Cu Cu Pd Cu Cu Cu Pd Cu Cu Cu Pd Cu Cu Cu Pd Cu Cu Cu Pd Cu Cu Cu Pd Cu Cu Cu Pd Cu Cu Cu Pd Cu Cu Cu Pd Cu Cu Cu Pd Cu", "substrate_atoms": 80, "positions_from_the_learned_potential_A": [[-1.69, 5.08, 6.79], [-3.39, 3.39, 6.82], [-3.39, 3.39, 9.15], [-1.7, 5.08, 9.16], [-1.69, 5.08, 11.55], [-3.39, 3.39, 11.55], [-3.39, 3.39, 13.94], [-1.69, 5.08, 13.94], [-1.69, 5.08, 16.34], [-3.39, 3.39, 16.34], [-3.39, 3.39, 18.74], [-1.69, 5.08, 18.74], [-1.71, 5.08, 21.12], [-3.39, 3.38, 21.12], [-3.44, 3.36, 23.5], [-1.74, 5.04, 23.45], [-1.69, 8.47, 6.79], [-3.39, 6.78, 6.82], [-3.39, 6.78, 9.15], [-1.7, 8.47, 9.16], [-1.69, 8.47, 11.55], [-3.39, 6.78, 11.55], [-3.39, 6.78, 13.94], [-1.69, 8.47, 13.94], [-1.69, 8.47, 16.34], [-3.39, 6.78, 16.34], [-3.39, 6.78, 18.74], [-1.69, 8.47, 18.74], [-1.69, 8.46, 21.12], [-3.39, 6.78, 21.1], [-3.38, 6.79, 23.53], [-1.65, 8.44, 23.42], [-5.08, 5.08, 6.79], [-3.39, 10.16, 6.82], [-3.39, 10.17, 9.15], [-5.08, 5.08, 9.16], [-5.08, 5.08, 11.55], [-6.78, 3.39, 11.55], [-6.78, 3.39, 13.94], [-5.08, 5.08, 13.94], [-5.08, 5.08, 16.34], [-6.78, 3.39, 16.34], [3.39, 6.78, 18.74], [-5.08, 5.08, 18.74], [-5.08, 5.1, 21.12], [0.0, 0.02, 21.12], [-6.72, 3.41, 23.5], [-5.12, 5.14, 23.45], [1.7, 5.08, 6.79], [-0.0, 3.39, 6.82], [0.0, 3.39, 9.15], [1.69, 5.08, 9.16], [1.69, 5.08, 11.55], [0.0, 3.39, 11.55], [0.0, 3.39, 13.94], [1.69, 5.08, 13.94], [1.69, 5.08, 16.34], [0.0, 3.39, 16.34], [0.0, 3.39, 18.74], [1.69, 5.08, 18.74], [1.71, 5.09, 21.12], [-0.01, 3.39, 21.12], [-0.02, 3.44, 23.5], [1.74, 5.13, 23.43], [-1.69, 1.69, 6.79], [-0.0, 6.78, 6.82], [0.0, 6.78, 9.15], [-1.7, 1.69, 9.16], [-1.69, 1.69, 11.55], [0.0, 6.78, 11.55], [0.0, 6.78, 13.94], [-1.69, 1.69, 13.94], [-1.69, 1.69, 16.34], [0.0, 6.78, 16.34], [0.0, 6.78, 18.74], [-1.69, 1.69, 18.74], [-1.69, 1.7, 21.13], [0.02, 6.78, 21.12], [0.03, 6.73, 23.5], [-1.69, 1.7, 23.58], [0.07, 0.85, 38.01], [-2.47, 8.47, 38.01], [2.62, 5.93, 36.33], [-5.01, 3.39, 36.33], [0.07, 0.85, 34.59], [-2.47, 8.47, 34.59], [2.62, 5.93, 32.88], [-5.01, 3.39, 32.88], [0.08, 0.85, 31.13], [-2.47, 8.47, 31.13], [2.58, 5.96, 29.41], [-5.0, 3.39, 29.43], [-0.04, 0.85, 27.59], [-2.5, 8.54, 27.78], [2.54, 5.78, 25.95], [-5.02, 3.38, 26.17], [1.77, 4.24, 38.01], [-4.16, 5.08, 38.01], [0.92, 2.54, 36.33], [-3.32, 6.78, 36.33], [1.76, 4.24, 34.59], [-4.16, 5.08, 34.59], [0.92, 2.54, 32.88], [-3.31, 6.78, 32.88], [1.77, 4.23, 31.13], [-4.16, 5.08, 31.13], [0.89, 2.5, 29.4], [-3.31, 6.78, 29.43], [1.7, 4.2, 27.77], [-4.13, 5.01, 27.76], [1.09, 2.45, 25.9], [-3.31, 6.78, 26.36], [-3.32, 2.54, 38.01], [0.92, 6.77, 38.01], [-0.77, 7.62, 36.33], [-1.62, 1.69, 36.33], [-3.32, 2.54, 34.59], [0.92, 6.78, 34.59], [-0.77, 7.62, 32.88], [-1.62, 1.69, 32.88], [-3.31, 2.54, 31.13], [0.92, 6.78, 31.13], [-0.74, 7.67, 29.41], [-1.62, 1.7, 29.42], [-3.19, 2.56, 27.59], [0.91, 6.89, 27.6], [-0.93, 7.7, 25.96], [-1.64, 1.69, 25.63], [-1.62, 5.93, 38.01], [-0.78, 3.39, 38.01], [-2.47, 4.23, 36.33], [0.07, 5.08, 36.33], [-1.62, 5.93, 34.59], [-0.77, 3.39, 34.59], [-2.47, 4.23, 32.88], [0.08, 5.08, 32.88], [-1.62, 5.93, 31.13], [-0.77, 3.39, 31.13], [-2.42, 4.21, 29.41], [0.08, 5.08, 29.43], [-1.55, 5.94, 27.77], [-0.77, 3.27, 27.58], [-2.38, 4.41, 25.9], [0.08, 5.08, 26.17]], "relaxed_positions_A": [[-1.69, 5.08, 6.79], [-3.39, 3.39, 6.82], [-3.39, 3.39, 9.15], [-1.7, 5.08, 9.16], [-1.69, 5.08, 11.55], [-3.39, 3.39, 11.55], [-3.39, 3.39, 13.94], [-1.69, 5.08, 13.94], [-1.69, 5.08, 16.34], [-3.39, 3.39, 16.34], [-3.39, 3.39, 18.74], [-1.69, 5.08, 18.74], [-1.71, 5.08, 21.12], [-3.39, 3.38, 21.12], [-3.44, 3.38, 23.49], [-1.73, 5.05, 23.43], [-1.69, 8.47, 6.79], [-3.39, 6.78, 6.82], [-3.39, 6.78, 9.15], [-1.7, 8.47, 9.16], [-1.69, 8.47, 11.55], [-3.39, 6.78, 11.55], [-3.39, 6.78, 13.94], [-1.69, 8.47, 13.94], [-1.69, 8.47, 16.34], [-3.39, 6.78, 16.34], [-3.39, 6.78, 18.74], [-1.69, 8.47, 18.74], [-1.7, 8.46, 21.11], [-3.39, 6.78, 21.11], [-3.39, 6.79, 23.53], [-1.66, 8.45, 23.4], [-5.08, 5.08, 6.79], [-3.39, 10.16, 6.82], [-3.39, 10.17, 9.15], [-5.08, 5.08, 9.16], [-5.08, 5.08, 11.55], [-6.78, 3.39, 11.55], [-6.78, 3.39, 13.94], [-5.08, 5.08, 13.94], [-5.08, 5.08, 16.34], [-6.78, 3.39, 16.34], [3.39, 6.78, 18.74], [-5.08, 5.08, 18.74], [-5.08, 5.1, 21.12], [-0.0, 0.02, 21.12], [-6.73, 3.39, 23.49], [-5.12, 5.12, 23.44], [1.7, 5.08, 6.79], [-0.0, 3.39, 6.82], [0.0, 3.39, 9.15], [1.69, 5.08, 9.16], [1.69, 5.08, 11.55], [0.0, 3.39, 11.55], [0.0, 3.39, 13.94], [1.69, 5.08, 13.94], [1.69, 5.08, 16.34], [0.0, 3.39, 16.34], [0.0, 3.39, 18.74], [1.69, 5.08, 18.74], [1.7, 5.08, 21.11], [-0.02, 3.38, 21.12], [-0.01, 3.44, 23.49], [1.71, 5.12, 23.41], [-1.69, 1.69, 6.79], [-0.0, 6.78, 6.82], [0.0, 6.78, 9.15], [-1.7, 1.69, 9.16], [-1.69, 1.69, 11.55], [0.0, 6.78, 11.55], [0.0, 6.78, 13.94], [-1.69, 1.69, 13.94], [-1.69, 1.69, 16.34], [0.0, 6.78, 16.34], [0.0, 6.78, 18.74], [-1.69, 1.69, 18.74], [-1.7, 1.69, 21.13], [0.01, 6.78, 21.12], [0.01, 6.73, 23.49], [-1.69, 1.69, 23.63], [0.08, 0.85, 38.11], [-2.47, 8.47, 38.11], [2.62, 5.93, 36.43], [-5.01, 3.39, 36.43], [0.07, 0.85, 34.69], [-2.46, 8.47, 34.69], [2.62, 5.93, 32.97], [-5.0, 3.39, 32.97], [0.08, 0.84, 31.23], [-2.46, 8.47, 31.23], [2.59, 5.96, 29.49], [-5.0, 3.39, 29.51], [-0.02, 0.86, 27.67], [-2.47, 8.54, 27.84], [2.58, 5.8, 26.02], [-5.01, 3.38, 26.21], [1.77, 4.24, 38.11], [-4.16, 5.08, 38.11], [0.93, 2.54, 36.43], [-3.31, 6.78, 36.43], [1.77, 4.24, 34.69], [-4.16, 5.08, 34.69], [0.93, 2.54, 32.97], [-3.31, 6.78, 32.97], [1.77, 4.23, 31.23], [-4.16, 5.08, 31.23], [0.9, 2.5, 29.49], [-3.31, 6.77, 29.5], [1.7, 4.21, 27.83], [-4.14, 5.01, 27.82], [1.08, 2.47, 25.96], [-3.31, 6.78, 26.42], [-3.31, 2.54, 38.11], [0.92, 6.77, 38.11], [-0.77, 7.62, 36.43], [-1.62, 1.69, 36.43], [-3.32, 2.54, 34.69], [0.93, 6.77, 34.69], [-0.77, 7.62, 32.97], [-1.61, 1.69, 32.97], [-3.31, 2.54, 31.23], [0.93, 6.78, 31.23], [-0.74, 7.66, 29.49], [-1.61, 1.7, 29.5], [-3.2, 2.55, 27.65], [0.93, 6.88, 27.67], [-0.91, 7.67, 26.02], [-1.65, 1.69, 25.66], [-1.62, 5.93, 38.11], [-0.77, 3.39, 38.11], [-2.46, 4.23, 36.43], [0.08, 5.08, 36.43], [-1.62, 5.93, 34.69], [-0.77, 3.39, 34.69], [-2.46, 4.23, 32.97], [0.08, 5.08, 32.97], [-1.61, 5.93, 31.23], [-0.77, 3.39, 31.23], [-2.43, 4.2, 29.49], [0.08, 5.08, 29.51], [-1.54, 5.93, 27.84], [-0.77, 3.28, 27.65], [-2.4, 4.4, 25.96], [0.09, 5.09, 26.21]], "largest_force_eV_per_A": 0.032}, "run_times": ["structure search with the learned potential PET-MAD and D3 (144 atoms): 202 s on 16 vCPUs (AMD EPYC).", "r²SCAN+rVV10 potentials and edges of a bulk crystal in our DFT code (2 atoms): 4 s on 16 vCPUs (AMD EPYC).", "HSE06 band edges of a bulk crystal in our DFT code (2 atoms): 9 s on 16 vCPUs (AMD EPYC).", "r²SCAN+rVV10 relaxation of a slab in our DFT code, 5 runs (64 to 144 atoms): 39 to 564 s each on 16 vCPUs (AMD EPYC, Intel Xeon).", "r²SCAN+rVV10 single point of a slab in our DFT code, 5 runs (64 to 144 atoms): 41 to 642 s each on 16 vCPUs (AMD EPYC, Intel Xeon)."]}